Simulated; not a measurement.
{"material": "P2₁/c As₂Se₃(010) on P-62m SrAs(10-10)", "family": "junctions of semiconductors and insulators", "design": {"substrate": "SrAs", "film": "As2Se3", "fit": 1}, "method": "One abrupt interface between two stoichiometric slabs in vacuum, at 0 K, with the film strained to the substrate. Indices are on the axes of each space group's standard setting. Each crystal was relaxed beforehand in r²SCAN+rVV10 in VASP. The learned potential PET-MAD ranked its faces and endings, and with D3 chose the arrangement, and but for magnetic metals and some other magnets set the film's thinning and inner displacements and each slab's far face, which DFT holds as they are. r²SCAN+rVV10 in our DFT code (PAW, 480 eV, dipole correction) relaxed up to 6 Å on each side of the interface, and the same atoms of each slab alone, for up to three pairs of endings. The values are those of the pair with the highest work of separation less the cost of its two cuts, which is the potential's less what the bare slabs gain in DFT. Band edges are those of the unstrained bulk crystals in HSE06, plus any spin–orbit shift from r²SCAN in VASP, lined up by the atoms' potentials in each slab's middle, and followed to the interface along any field there.", "check_against_measurements": {"summary": "The valence offsets were compared with published measurements on 103 pairs, whatever face was measured, and the conduction offsets on 40, many of them derived from measured gaps. They were 0.91 and 0.93 eV off (root mean square). Half of the valence offsets were within 0.38 eV, but 19 missed by over 1 eV, and the worst by 3.9 eV. Sorted afterwards, those with a face that is said to be made neutral by a partly filled plane, or with a warning of a field, did no better than predicting no change, and those with a gap of over 6 eV were about 1.2 eV off. The work and the dipole are unchecked. About a fifth of the library was added after this comparison: most of its magnets, ordered alloys and semimetals, every crystal of over 24 atoms, and those with Pr, Nd or a noble gas.", "properties": {"valence offset": {"bar": "missed, with a mean error in a change of 0.92 eV, against a bar of 0.35 and 1.76 for predicting no change", "least_change_taken_as_resolved": "0.95 eV"}, "conduction offset": {"bar": "missed, with a mean error in a change of 0.70 eV, against a bar of 0.35 and 1.42 for predicting no change", "least_change_taken_as_resolved": "0.95 eV"}}}, "warnings": ["Nothing tests how far the two crystals would react in time, or whether this interface could be grown. Other faces, endings or oxygen contents can give very different values."], "caution": "Some of these results are doubtful; see the notes after them.", "substrate": {"formula": "SrAs", "space_group": "P-62m", "lattice_lengths_A": [8.263, 8.263, 6.242], "face": "(10-10)", "cells_in_the_ending": 1, "outer_planes_before_relaxing": "SrAs₂, Sr at 0.3 Å, Sr₂As₂ at 2.5 Å", "on_the_relaxed_bare_face": "each element's outermost atom lies at a depth of 0.0 Å for Sr and 0.0 Å for As", "hse06_gap_eV": 0.57, "r2scan_rvv10_gap_without_spin_orbit_coupling_eV": 0.3, "spin_orbit_coupling_included": true, "bare_ionisation_energy_eV": 3.37, "bare_electron_affinity_eV": 2.8}, "film": {"formula": "As2Se3", "space_group": "P2_1/c", "lattice_lengths_A": [4.306, 9.982, 12.828], "face": "(010)", "cells_in_the_ending": 1, "outer_planes_before_relaxing": "Se₂, As₂Se at 1.0 Å, As₂Se at 2.2 Å, Se₂ at 3.0 Å", "on_the_relaxed_bare_face": "each element's outermost atom lies at a depth of 0.0 Å for Se and 0.9 Å for As", "note": "The lattice lengths are the unstrained crystal's, and the bare levels the strained film's.", "hse06_gap_eV": 1.96, "r2scan_rvv10_gap_without_spin_orbit_coupling_eV": 1.47, "spin_orbit_coupling_included": true, "bare_ionisation_energy_eV": 5.66, "bare_electron_affinity_eV": 3.69}, "fit": "2 cells of As₂Se₃(010) on 2 of SrAs(10-10), with [100] along [1-210], in 103.2 Å² and 196 atoms; the film is strained by +3.0% and −4.1% in the plane and +0.2% along its normal", "values": {"valence_offset_eV": -0.53, "conduction_offset_eV": 0.86, "work_of_separation_J_per_m2": 0.92, "shortest_distance_across_A": 2.42, "interface_dipole_eV": 1.76, "alignment": "straddling (type I), with the lower conduction edge in SrAs and the higher valence edge in SrAs"}, "standard_errors": {}, "definitions": {"valence_offset_eV": "The film's valence edge less the substrate's.", "conduction_offset_eV": "The film's conduction edge less the substrate's.", "work_of_separation_J_per_m2": "The energy to part the interface into two relaxed slabs, with the film still strained.", "shortest_distance_across_A": "The shortest distance between an atom of the substrate and one of the film.", "interface_dipole_eV": "How far joining raises the film's levels against the substrate's, from where a common vacuum level puts them."}, "search": ["the learned potential PET-MAD, with D3's dispersion, relaxed 32 placings, and has a work of separation of 0.94 J/m² for this one", "SrAs ends, before relaxing and in one cell of its face, in SrAs₂, Sr at 0.3 Å, Sr₂As₂ at 2.5 Å", "As₂Se₃ ends, before relaxing and in one cell of its face, in Se₂, As₂Se at 1.0 Å, As₂Se at 2.2 Å, Se₂ at 3.0 Å"], "other_endings": [], "bonding": "shortest distance across 2.42 Å (As–As, the film's atom first); contacts within 1.17 times their covalent radii and 0.7 Å of both atoms' shortest: As–As 1.0 per nm² at 2.42 Å, Se–Sr 10.7 per nm² at 2.95–3.50 Å, As–Sr 3.9 per nm² at 3.05–3.62 Å", "structure": {"cell_A": [[0.0, 8.263, 0.0], [-12.484, 0.0, 0.0], [0.0, 0.0, 64.8]], "symbols": "Sr As As Sr Sr Sr As As Sr As As Sr Sr As As Sr Sr Sr As As Sr As As Sr Sr As As Sr Sr Sr As As Sr As As Sr Sr As As Sr Sr Sr As As Sr As As Sr Sr As As Sr Sr Sr As As Sr As As Sr Sr As As Sr Sr Sr As As Sr As As Sr Sr As As Sr Sr Sr As As Sr As As Sr Sr As As Sr Sr Sr As As Sr As As Sr Se Se As As Se Se As As Se Se Se Se As As Se Se As As Se Se Se Se As As Se Se As As Se Se Se Se As As Se Se As As Se Se Se Se As As Se Se As As Se Se Se Se As As Se Se As As Se Se Se Se As As Se Se As As Se Se Se Se As As Se Se As As Se Se Se Se As As Se Se As As Se Se Se Se As As Se Se As As Se Se", "substrate_atoms": 96, "positions_from_the_learned_potential_A": [[-3.12, 2.33, 6.75], [-1.25, 0.03, 6.84], [-5.0, 0.03, 6.84], [-6.24, 5.6, 6.98], [-6.25, 1.59, 9.19], [-3.12, 7.09, 9.13], [-1.86, 4.14, 9.03], [-4.38, 4.14, 9.04], [-6.24, 5.41, 11.34], [-1.28, 0.0, 11.51], [-4.97, 0.0, 11.51], [-3.12, 2.66, 11.66], [-3.12, 6.8, 13.74], [-1.28, 4.13, 13.89], [-4.97, 4.13, 13.89], [-6.24, 1.28, 14.06], [-6.24, 5.7, 16.28], [-3.12, 2.93, 16.28], [-1.88, 0.0, 16.28], [-4.37, 0.0, 16.28], [-6.24, 1.28, 18.5], [-1.28, 4.13, 18.66], [-4.97, 4.13, 18.66], [-3.12, 6.8, 18.82], [-3.12, 2.66, 20.89], [-1.28, 8.26, 21.05], [-4.97, 8.26, 21.05], [-6.24, 5.41, 21.21], [-6.24, 1.57, 23.43], [-3.12, 7.06, 23.43], [-1.88, 4.13, 23.43], [-4.37, 4.13, 23.43], [-6.24, 5.41, 25.66], [-1.28, 0.0, 25.82], [-4.97, 0.0, 25.82], [-3.12, 2.66, 25.98], [-3.12, 6.8, 28.05], [-1.28, 4.13, 28.21], [-4.97, 4.13, 28.21], [-6.24, 1.28, 28.37], [-6.26, 5.77, 30.51], [-3.19, 2.82, 30.49], [-1.88, 0.02, 30.62], [-4.4, 8.24, 30.71], [-6.41, 1.26, 33.2], [-1.18, 3.95, 32.37], [-5.0, 4.15, 32.87], [-2.92, 6.56, 32.95], [-9.36, 2.33, 6.75], [-7.5, 0.03, 6.84], [-11.24, 0.03, 6.84], [-12.48, 5.6, 6.98], [-0.0, 1.59, 9.19], [-9.36, 7.09, 9.13], [-8.11, 4.14, 9.03], [-10.62, 4.14, 9.04], [0.0, 5.41, 11.34], [-7.52, 0.0, 11.51], [-11.21, 0.0, 11.51], [-9.36, 2.66, 11.66], [-9.36, 6.8, 13.74], [-7.52, 4.13, 13.89], [-11.21, 4.13, 13.89], [0.0, 1.28, 14.06], [0.0, 5.7, 16.28], [-9.36, 2.93, 16.28], [-8.12, 0.0, 16.28], [-10.61, 0.0, 16.28], [0.0, 1.28, 18.5], [-7.52, 4.13, 18.66], [-11.21, 4.13, 18.66], [-9.36, 6.8, 18.82], [-9.36, 2.66, 20.89], [-7.52, 8.26, 21.05], [-11.21, 8.26, 21.05], [0.0, 5.41, 21.21], [0.0, 1.57, 23.43], [-9.36, 7.06, 23.43], [-8.12, 4.13, 23.43], [-10.61, 4.13, 23.43], [0.0, 5.41, 25.66], [-7.52, 0.0, 25.82], [-11.21, 0.0, 25.82], [-9.36, 2.66, 25.98], [-9.36, 6.8, 28.05], [-7.52, 4.13, 28.21], [-11.21, 4.13, 28.21], [0.0, 1.28, 28.37], [-12.47, 5.89, 30.34], [-9.29, 2.85, 30.51], [-8.09, 8.25, 30.66], [-10.59, 0.02, 30.6], [-12.34, 1.22, 33.15], [-7.45, 4.08, 32.75], [-11.35, 4.02, 32.43], [-9.49, 6.53, 33.0], [-3.07, 2.59, 58.05], [-8.67, 2.57, 57.92], [-1.36, 1.06, 57.18], [-10.38, 1.05, 57.04], [-5.89, 4.52, 57.03], [-12.13, 2.46, 56.05], [-4.15, 3.11, 55.98], [-7.56, 3.13, 55.87], [-2.45, 4.65, 55.12], [-9.3, 4.64, 54.96], [-5.64, 0.77, 53.09], [-0.03, 0.8, 52.82], [-7.39, 2.28, 52.21], [-10.81, 2.31, 52.0], [-2.8, 2.99, 51.99], [-9.05, 0.91, 50.99], [-4.57, 4.38, 50.98], [-1.14, 4.34, 50.77], [-6.28, 2.87, 50.17], [-11.88, 2.84, 49.89], [-3.15, 2.69, 48.09], [-8.76, 2.66, 47.82], [-1.41, 1.18, 47.21], [-10.46, 1.15, 47.0], [-5.99, 4.61, 46.98], [-12.23, 2.55, 45.99], [-4.22, 3.21, 45.98], [-7.66, 3.25, 45.77], [-2.51, 4.73, 45.16], [-9.39, 4.76, 44.89], [-5.64, 0.77, 43.09], [-0.03, 0.8, 42.82], [-7.39, 2.28, 42.21], [-10.81, 2.31, 42.0], [-2.8, 2.99, 41.99], [-9.05, 0.91, 41.0], [-4.57, 4.38, 40.98], [-1.14, 4.34, 40.77], [-6.28, 2.87, 40.17], [-11.88, 2.84, 39.89], [-2.98, 2.78, 38.16], [-8.76, 2.38, 37.86], [-1.43, 1.14, 37.2], [-10.36, 0.89, 36.77], [-6.2, 4.82, 36.67], [-12.27, 2.5, 36.12], [-4.5, 3.47, 35.13], [-7.84, 3.1, 35.74], [-2.3, 4.45, 35.1], [-9.72, 4.47, 35.18], [-3.07, 6.72, 58.05], [-8.67, 6.7, 57.92], [-1.36, 5.19, 57.18], [-10.38, 5.18, 57.04], [-5.89, 0.39, 57.03], [-12.13, 6.59, 56.05], [-4.15, 7.24, 55.98], [-7.56, 7.26, 55.87], [-2.45, 0.52, 55.12], [-9.3, 0.51, 54.96], [-5.64, 4.91, 53.09], [-0.03, 4.93, 52.82], [-7.39, 6.41, 52.21], [-10.81, 6.44, 52.0], [-2.8, 7.12, 51.99], [-9.05, 5.04, 50.99], [-4.57, 0.25, 50.98], [-1.14, 0.21, 50.77], [-6.28, 7.0, 50.17], [-11.88, 6.97, 49.89], [-3.15, 6.82, 48.09], [-8.76, 6.79, 47.82], [-1.41, 5.31, 47.21], [-10.46, 5.28, 47.0], [-5.99, 0.48, 46.98], [-12.23, 6.68, 45.99], [-4.22, 7.34, 45.98], [-7.66, 7.38, 45.77], [-2.51, 0.59, 45.16], [-9.39, 0.63, 44.89], [-5.64, 4.91, 43.09], [-0.03, 4.93, 42.82], [-7.39, 6.41, 42.21], [-10.81, 6.44, 42.0], [-2.8, 7.12, 41.99], [-9.05, 5.04, 41.0], [-4.57, 0.25, 40.98], [-1.14, 0.21, 40.77], [-6.28, 7.0, 40.17], [-11.88, 6.97, 39.89], [-3.34, 6.59, 38.05], [-8.88, 6.84, 37.78], [-1.79, 4.81, 37.53], [-10.84, 5.44, 37.12], [-6.02, 0.27, 36.41], [-12.14, 6.74, 35.6], [-4.14, 7.14, 35.84], [-7.59, 6.7, 35.8], [-2.69, 0.71, 35.04], [-9.44, 0.91, 34.52]], "relaxed_positions_A": [[-3.12, 2.33, 6.75], [-1.25, 0.03, 6.84], [-5.0, 0.03, 6.84], [-6.24, 5.6, 6.98], [-6.25, 1.59, 9.19], [-3.12, 7.09, 9.13], [-1.86, 4.14, 9.03], [-4.38, 4.14, 9.04], [-6.24, 5.41, 11.34], [-1.28, 0.0, 11.51], [-4.97, 0.0, 11.51], [-3.12, 2.66, 11.66], [-3.12, 6.8, 13.74], [-1.28, 4.13, 13.89], [-4.97, 4.13, 13.89], [-6.24, 1.28, 14.06], [-6.24, 5.7, 16.28], [-3.12, 2.93, 16.28], [-1.88, 0.0, 16.28], [-4.37, 0.0, 16.28], [-6.24, 1.28, 18.5], [-1.28, 4.13, 18.66], [-4.97, 4.13, 18.66], [-3.12, 6.8, 18.82], [-3.12, 2.66, 20.89], [-1.28, 8.26, 21.05], [-4.97, 8.26, 21.05], [-6.24, 5.41, 21.21], [-6.24, 1.57, 23.43], [-3.12, 7.06, 23.43], [-1.88, 4.13, 23.43], [-4.37, 4.13, 23.43], [-6.24, 5.41, 25.66], [-1.28, 0.0, 25.82], [-4.97, 0.0, 25.82], [-3.12, 2.66, 25.98], [-3.12, 6.8, 28.05], [-1.28, 4.13, 28.21], [-4.97, 4.13, 28.21], [-6.24, 1.28, 28.37], [-6.27, 5.76, 30.52], [-3.16, 2.82, 30.51], [-1.87, 0.03, 30.59], [-4.41, 8.26, 30.64], [-6.29, 1.15, 33.35], [-1.21, 3.94, 32.56], [-4.96, 4.1, 32.83], [-2.99, 6.63, 32.92], [-9.36, 2.33, 6.75], [-7.5, 0.03, 6.84], [-11.24, 0.03, 6.84], [-12.48, 5.6, 6.98], [-0.0, 1.59, 9.19], [-9.36, 7.09, 9.13], [-8.11, 4.14, 9.03], [-10.62, 4.14, 9.04], [0.0, 5.41, 11.34], [-7.52, 0.0, 11.51], [-11.21, 0.0, 11.51], [-9.36, 2.66, 11.66], [-9.36, 6.8, 13.74], [-7.52, 4.13, 13.89], [-11.21, 4.13, 13.89], [0.0, 1.28, 14.06], [0.0, 5.7, 16.28], [-9.36, 2.93, 16.28], [-8.12, 0.0, 16.28], [-10.61, 0.0, 16.28], [0.0, 1.28, 18.5], [-7.52, 4.13, 18.66], [-11.21, 4.13, 18.66], [-9.36, 6.8, 18.82], [-9.36, 2.66, 20.89], [-7.52, 8.26, 21.05], [-11.21, 8.26, 21.05], [0.0, 5.41, 21.21], [0.0, 1.57, 23.43], [-9.36, 7.06, 23.43], [-8.12, 4.13, 23.43], [-10.61, 4.13, 23.43], [0.0, 5.41, 25.66], [-7.52, 0.0, 25.82], [-11.21, 0.0, 25.82], [-9.36, 2.66, 25.98], [-9.36, 6.8, 28.05], [-7.52, 4.13, 28.21], [-11.21, 4.13, 28.21], [0.0, 1.28, 28.37], [-12.49, 5.85, 30.4], [-9.31, 2.84, 30.6], [-8.08, 8.25, 30.68], [-10.6, 0.02, 30.6], [-12.32, 1.2, 33.23], [-7.39, 4.02, 32.81], [-11.39, 4.01, 32.5], [-9.49, 6.63, 33.03], [-2.94, 2.36, 58.14], [-8.54, 2.34, 58.0], [-1.24, 0.83, 57.27], [-10.25, 0.82, 57.13], [-5.77, 4.29, 57.11], [-12.01, 2.23, 56.14], [-4.03, 2.88, 56.07], [-7.43, 2.9, 55.96], [-2.33, 4.42, 55.21], [-9.17, 4.41, 55.05], [-5.52, 0.54, 53.18], [0.09, 0.57, 52.9], [-7.26, 2.05, 52.3], [-10.69, 2.08, 52.08], [-2.68, 2.76, 52.07], [-8.93, 0.68, 51.08], [-4.45, 4.15, 51.07], [-1.02, 4.11, 50.85], [-6.15, 2.64, 50.25], [-11.76, 2.61, 49.97], [-3.03, 2.46, 48.18], [-8.63, 2.43, 47.91], [-1.29, 0.95, 47.3], [-10.34, 0.92, 47.09], [-5.87, 4.38, 47.07], [-12.11, 2.32, 46.08], [-4.1, 2.98, 46.07], [-7.53, 3.02, 45.85], [-2.39, 4.5, 45.25], [-9.27, 4.53, 44.97], [-5.52, 0.54, 43.18], [0.09, 0.57, 42.91], [-7.26, 2.05, 42.3], [-10.69, 2.08, 42.08], [-2.68, 2.76, 42.08], [-8.93, 0.68, 41.08], [-4.45, 4.15, 41.07], [-1.02, 4.11, 40.86], [-6.15, 2.64, 40.25], [-11.76, 2.61, 39.97], [-2.88, 2.77, 38.15], [-8.76, 2.51, 37.86], [-1.38, 1.17, 37.13], [-10.33, 1.03, 36.74], [-6.05, 4.96, 36.7], [-12.21, 2.6, 36.1], [-4.37, 3.63, 35.13], [-7.68, 3.22, 35.78], [-2.2, 4.66, 35.11], [-9.56, 4.55, 35.13], [-2.94, 6.49, 58.14], [-8.54, 6.47, 58.0], [-1.24, 4.96, 57.27], [-10.25, 4.95, 57.13], [-5.77, 0.16, 57.11], [-12.01, 6.36, 56.14], [-4.03, 7.01, 56.07], [-7.43, 7.03, 55.96], [-2.33, 0.29, 55.21], [-9.17, 0.28, 55.05], [-5.52, 4.68, 53.18], [0.09, 4.7, 52.9], [-7.26, 6.18, 52.3], [-10.69, 6.21, 52.08], [-2.68, 6.89, 52.07], [-8.93, 4.81, 51.08], [-4.45, 0.02, 51.07], [-1.02, -0.02, 50.85], [-6.15, 6.77, 50.25], [-11.76, 6.74, 49.97], [-3.03, 6.59, 48.18], [-8.63, 6.56, 47.91], [-1.29, 5.08, 47.3], [-10.34, 5.05, 47.09], [-5.87, 0.25, 47.07], [-12.11, 6.45, 46.08], [-4.1, 7.11, 46.07], [-7.53, 7.15, 45.85], [-2.39, 0.36, 45.25], [-9.27, 0.4, 44.97], [-5.52, 4.68, 43.18], [0.09, 4.7, 42.91], [-7.26, 6.18, 42.3], [-10.69, 6.21, 42.08], [-2.68, 6.89, 42.08], [-8.93, 4.81, 41.08], [-4.45, 0.02, 41.07], [-1.02, -0.02, 40.86], [-6.15, 6.77, 40.25], [-11.76, 6.74, 39.97], [-3.12, 6.55, 38.33], [-8.85, 6.88, 37.81], [-1.68, 4.92, 37.83], [-10.74, 5.52, 37.01], [-6.05, 0.42, 36.6], [-12.02, 6.81, 35.44], [-4.25, 7.43, 35.59], [-7.48, 6.86, 35.86], [-2.7, 0.88, 34.95], [-9.35, 1.04, 34.5]], "largest_force_eV_per_A": 0.057}, "notes_on_the_results": {"warnings": ["The crystals have begun to react or mix, and the values include that. These atoms have lost at least half of their shortest bonds to their own crystal, and are bonded to the other: 1 Se of As₂Se₃ (from As to Sr)."]}, "run_times": ["structure search with the learned potential PET-MAD and D3 (196 atoms): 446 s on 16 vCPUs (AMD EPYC).", "r²SCAN+rVV10 potentials and edges of a bulk crystal in our DFT code, 2 runs (12 to 20 atoms): 7 to 8 s each on 16 vCPUs (AMD EPYC).", "HSE06 band edges of a bulk crystal in our DFT code, 2 runs (12 to 20 atoms): 22 to 35 s each on 16 vCPUs (AMD EPYC).", "r²SCAN+rVV10 relaxation of a slab in our DFT code, 4 runs (96 to 196 atoms): 82 to 4,113 s each on 16 vCPUs (AMD EPYC, Intel Xeon).", "r²SCAN+rVV10 single point of a slab in our DFT code, 3 runs (96 to 196 atoms): 70 to 669 s each on 16 vCPUs (AMD EPYC, Intel Xeon)."]}